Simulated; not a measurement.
{"formula": "Sr3CaBi2O9", "space_group": "P-1", "property": "Bader charges", "method": {"name": "r²SCAN, with Bader's analysis of the density", "program": "our DFT code", "known_error": "In our tests on over 100 crystals, our DFT code's and VASP's mean charges of an element differed by 0.01 e in the median, and by about 0.3 e at most, in perchlorates, where our DFT code's match a calculation with all the electrons."}, "notes": ["Sites are numbered by element in the order of the structure's list, and are given only where an element's atoms differ by 0.05 e or more.", "A Bader charge is not an oxidation state: in a salt it's usually smaller, and in an alloy it also counts how the atoms share the space.", "Our own script averages the atoms' charges, and gives any maximum of the density on a bond between two like atoms of a non-metal or metalloid to those atoms.", "The values leave out spin–orbit coupling.", "The remaining notes are on the crystal's structure and ground state.", "The gap in r²SCAN is typically 20 to 30% too narrow, by our tests."], "values": {"mean_charges_e": {"Sr": 1.63, "Ca": 1.57, "Bi": 2.56, "O": -1.29}, "charges_of_unlike_sites_e": {"O1": -1.35, "O2": -1.26, "O3": -1.3, "O4": -1.26, "O5": -1.28, "O6": -1.29, "O7": -1.25, "O8": -1.28, "O9": -1.34}, "mean_basin_volumes_Å3": {"Sr": 17.2, "Ca": 11.1, "Bi": 12.6, "O": 15.0}}, "structure": {"cell": {"a": 5.972, "b": 8.351, "c": 10.296, "alpha": 113.63, "beta": 106.68, "gamma": 90.54}, "sites": [["Sr", "2i", 0.1364, 0.4184, 0.3339], ["Sr", "2i", 0.1888, 0.9183, 0.3492], ["Sr", "2i", 0.4712, 0.2716, 0.0147], ["Ca", "2i", 0.3392, 0.3289, 0.6668], ["Bi", "1a", 0, 0, 0], ["Bi", "1c", 0, 0.5, 0], ["Bi", "2i", 0.3388, 0.8408, 0.6713], ["O", "2i", 0.0092, 0.815, 0.5199], ["O", "2i", 0.0084, 0.7924, 0.0692], ["O", "2i", 0.2078, 0.4716, 0.8659], ["O", "2i", 0.1984, 0.8675, 0.8569], ["O", "2i", 0.2847, 0.5755, 0.6197], ["O", "2i", 0.2879, 0.5397, 0.1805], ["O", "2i", 0.308, 0.1535, 0.1761], ["O", "2i", 0.4022, 0.1072, 0.7453], ["O", "2i", 0.498, 0.8077, 0.512]], "relaxed_in": "r²SCAN", "starting_structure": "a guess, made by putting other elements into another crystal's structure, and relaxing or resizing it with learned potentials"}, "ground_state": {"method": "r²SCAN", "program": "our DFT code", "energy_above_hull_meV_per_atom": 0, "magnetic_order": "none"}, "run_times": {"this_property": ["Our DFT code, r²SCAN single point with Bader charges (30 atoms, 112 k-points): 40 s on 16 vCPUs (AMD EPYC)."]}}